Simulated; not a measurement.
{"formula": "Sc4GeBr6", "space_group": "Pbam", "property": "plasma frequency and Fermi velocity", "method": {"name": "r²SCAN+rVV10", "program": "The DFT code and BoltzTraP2 26.3.1", "known_error": "In our tests on 28 metals, its plasma frequencies missed the measured ones by 13% in the median and were mostly too high, most of all in the magnets Fe and FeSn, at 1.7 and 2.6 times the measured."}, "notes": ["BoltzTraP2 interpolated the bands from 162 irreducible k-points. The sums over the Fermi surface are at 300 K, without spin–orbit coupling. The plasma frequency is Drude's, unscreened. All electrons are taken to have one mean free path λ, which isn't calculated. Correlations that make electrons heavier are left out."], "caution": "Some of these results are doubtful; see the notes after them.", "values": {"plasma_frequency_eV": 1.72, "rms_fermi_velocity_1e5_m_per_s": 2.84, "resistivity_times_mean_free_path_1e-16_ohm_m2": 50.3, "lowest_plasma_frequency_eV": 0.54, "highest_plasma_frequency_eV": 2.88, "resistivity_times_mean_free_path_along_best_axis_1e-16_ohm_m2": 18.7, "resistivity_times_mean_free_path_along_worst_axis_1e-16_ohm_m2": 340}, "structure": {"cell": {"a": 12.507, "b": 13.184, "c": 3.82}, "sites": [["Sc", "4g", 0.1239, 0.1558, 0], ["Sc", "4h", 0.1151, 0.9174, 0.5], ["Ge", "2a", 0, 0, 0], ["Br", "4g", 0.2465, 0.8292, 0], ["Br", "4h", 0.0093, 0.2575, 0.5], ["Br", "4h", 0.2416, 0.5798, 0.5]], "relaxed_in": "r²SCAN+rVV10", "starting_structure": "a guess, made by putting other elements into another crystal's structure, and relaxing or resizing it with learned potentials"}, "ground_state": {"method": "r²SCAN+rVV10", "program": "dft", "energy_above_hull_meV_per_atom": 0, "magnetic_order": "none"}, "notes_on_the_results": {"notes": ["The plasma frequency is 2.88 eV along c, 0.54 along a and 0.54 along b, with a root mean square of 1.72. On their own k-mesh, these sums have 0.40 states per eV and atom at the Fermi level.", "The resistivity times λ is 18.7 × 10⁻¹⁶ Ω m² along c, 308 along a and 340 along b, with a harmonic mean of 50.3.", "Its free electrons move almost only along one direction. Such a metal often opens a gap by a Peierls distortion, which needs a larger cell or less symmetry than the relaxation allows."]}, "run_times": {"this_property": ["r²SCAN+rVV10 single point with band energies, 5 runs (22 atoms, 90 k-points): from 14 s (bands at 76 k-points) to 79 s (bands at 320 k-points) on 16 vCPUs, summing to 3.4 min.", "BoltzTraP2, band interpolation and Boltzmann transport, 3 runs (22 atoms): from 2 s (5 bands, 32 irreducible k-points) to 4 s (6 bands, 162 irreducible k-points) on 4 vCPUs (Intel Xeon), summing to 8 s.", "Together these used 55 vCPU-minutes."]}}